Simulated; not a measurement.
{"formula": "SeS", "space_group": "P1", "property": "phonon spectrum", "method": {"name": "harmonic phonons by finite displacements in r²SCAN+rVV10", "program": "The DFT code for the forces and phonopy 4.13 for the dynamical matrices, with our own scripts for the force constants, their interpolation and the sums", "known_error": "In our tests of r²SCAN on insulators without moments, the highest optical frequency at Γ, without any longitudinal shift, was typically 1.3% from the measured one (91 crystals) and the entropy at 298 K 1.2% (62), with nine in ten within about 6 and 4%, but one soft polar mode was 30% too low. Those tests had phonopy's usual interpolation, and not this one, which hasn't been tested against measurement. It's least sure for the softest sound waves, which it can make too stiff or too soft, and so for the displacements, above all in layers, chains or molecules."}, "notes": ["The force constants are from frozen waves at 8 distinct wavevectors, on a superlattice that is at least 8 Å across.", "The LO–TO splitting is from Born charges and ε∞ found by perturbation theory with r²SCAN.", "The sums over the modes are given whether or not the crystal survives to each temperature, and leave out anharmonicity and thermal expansion.", "An instability between the calculated wavevectors could be missed, as could a weak one to a uniform strain.", "The Debye temperature is that of a Debye spectrum with the same mean frequency, and can lie far from the usual one, which rests on the sound waves.", "Wavevectors q are in the reciprocal axes of the conventional cell.", "The remaining notes are on the crystal's structure and ground state.", "The gap in r²SCAN+rVV10 is typically 20 to 30% too narrow, by our tests."], "caution": "Some of these results are doubtful; see the notes after them.", "values": {"has_imaginary_modes": false, "highest_frequency_cm-1": 438, "optical_frequencies_at_gamma_cm-1": [67, 70, 91, 105, 122, 154, 177, 201, 205, 232, 295, 320, 336, 356, 436], "frequencies_at_zone_boundary_cm-1": {"q = (1/2, 1/2, 1/2)": [28, 35, 56, 63, 71, 75, 106, 117, 138, 151, 187, 209, 228, 292, 324, 332, 359, 438], "q = (1/2, 0, 1/2)": [32, 40, 54, 63, 69, 76, 108, 117, 132, 152, 194, 207, 228, 292, 326, 332, 360, 438], "q = (0, 0, 1/2)": [33, 35, 43, 46, 77, 83, 113, 127, 145, 165, 199, 218, 233, 294, 323, 335, 354, 436], "q = (1/2, 1/2, 0)": [37, 42, 52, 59, 64, 81, 92, 104, 152, 168, 183, 201, 226, 290, 323, 332, 363, 438], "q = (0, 1/2, 1/2)": [38, 40, 52, 55, 71, 80, 107, 116, 136, 161, 193, 209, 229, 296, 327, 334, 357, 437], "q = (1/2, 0, 0)": [38, 45, 47, 56, 66, 80, 94, 108, 145, 168, 195, 197, 227, 290, 326, 333, 363, 438], "q = (0, 1/2, 0)": [39, 44, 47, 50, 66, 81, 98, 112, 145, 172, 193, 200, 228, 297, 325, 334, 359, 438]}, "dispersion_cm-1": {"(ζ, 0, 0)": {"ζ = 0": [0, 0, 0, 67, 70, 91, 105, 122, 155, 177, 203, 207, 232, 295, 320, 336, 356, 436], "ζ = 1/8*": [21, 24, 27, 64, 71, 92, 103, 116, 154, 176, 201, 205, 231, 295, 321, 335, 357, 436], "ζ = 1/4*": [35, 42, 49, 55, 70, 89, 101, 105, 151, 172, 198, 201, 230, 293, 323, 334, 359, 437], "ζ = 3/8*": [42, 44, 49, 59, 67, 82, 96, 106, 147, 169, 196, 198, 228, 291, 325, 333, 361, 438], "ζ = 1/2": [38, 45, 47, 56, 66, 80, 94, 108, 145, 168, 195, 197, 227, 290, 326, 333, 363, 438]}, "(0, ζ, 0)": {"ζ = 0": [0, 0, 0, 67, 70, 92, 105, 122, 155, 178, 201, 206, 232, 295, 320, 336, 356, 436], "ζ = 1/8*": [21, 22, 24, 64, 68, 92, 104, 118, 153, 177, 200, 205, 232, 295, 321, 335, 356, 436], "ζ = 1/4*": [35, 39, 45, 56, 64, 91, 101, 112, 150, 174, 196, 203, 230, 296, 323, 334, 357, 437], "ζ = 3/8*": [41, 44, 47, 56, 61, 85, 98, 111, 147, 173, 194, 201, 228, 296, 325, 334, 359, 437], "ζ = 1/2": [39, 44, 47, 50, 66, 81, 98, 112, 145, 172, 193, 200, 228, 297, 325, 334, 359, 438]}, "(0, 0, ζ)": {"ζ = 0": [0, 0, 0, 67, 70, 91, 105, 125, 154, 177, 201, 205, 232, 296, 320, 336, 356, 436], "ζ = 1/8*": [9, 10, 23, 61, 72, 88, 109, 125, 152, 176, 198, 209, 232, 295, 321, 336, 356, 436], "ζ = 1/4*": [18, 21, 45, 53, 66, 88, 113, 127, 146, 173, 197, 214, 232, 295, 321, 335, 355, 436], "ζ = 3/8*": [26, 31, 45, 55, 65, 87, 114, 128, 144, 168, 198, 217, 233, 295, 322, 335, 355, 436], "ζ = 1/2": [33, 35, 43, 46, 77, 83, 113, 127, 145, 165, 199, 218, 233, 294, 323, 335, 354, 436]}}, "density_of_states": {"bin_width_cm-1": 25, "percent_of_modes": [0, 11, 16, 8, 8, 5, 6, 6, 5, 6, 0, 6, 3, 8, 6, 0, 0, 6]}, "mean_frequency_cm-1": 180, "mean_frequency_by_element_cm-1": {"Se": 129, "S": 231}, "debye_temperature_of_the_mean_frequency_K": 345, "widest_gap_cm-1": 73, "branch_groups": [{"branches": 12, "range_cm-1": [0, 218], "kinetic_energy_percent": {"Se": 60, "S": 40}}, {"branches": 1, "range_cm-1": [226, 233], "kinetic_energy_percent": {"Se": 78, "S": 22}}, {"branches": 1, "range_cm-1": [290, 297], "kinetic_energy_percent": {"S": 70, "Se": 30}}, {"branches": 2, "range_cm-1": [320, 336], "kinetic_energy_percent": {"S": 75, "Se": 25}}, {"branches": 1, "range_cm-1": [354, 363], "kinetic_energy_percent": {"S": 81, "Se": 19}}, {"branches": 1, "range_cm-1": [436, 438], "kinetic_energy_percent": {"S": 98}}], "zero_point_energy_meV_per_atom": 33.5, "vibrational_free_energy_meV_per_atom": {"50 K": 32, "100 K": 27, "200 K": 5, "298 K": -28, "600 K": -170, "1000 K": -417}, "vibrational_entropy_J_per_K_mol_atoms": {"50 K": 6.2, "100 K": 14.6, "200 K": 27.3, "298 K": 36.1, "600 K": 52.8, "1000 K": 65.3}, "isochoric_heat_capacity_J_per_K_mol_atoms": {"50 K": 9.1, "100 K": 15.3, "200 K": 21.0, "298 K": 22.9, "600 K": 24.4, "1000 K": 24.7}, "isochoric_specific_heat_at_298_K_J_per_g_K": 0.413, "mean_on_site_force_constant_N_per_m": {"Se": 117, "S": 130}, "rms_displacement_along_one_axis_at_298_K_Å": {"Se": 0.141, "S": 0.145}, "rms_displacement_along_one_axis_at_0_K_Å": {"Se": 0.051, "S": 0.061}, "rms_displacement_by_axis_at_298_K_Å": {"Se": {"a": 0.145, "b": 0.156, "c": 0.109}, "S": {"a": 0.162, "b": 0.159, "c": 0.111}}}, "structure": {"cell": {"a": 4.273, "b": 4.34, "c": 9.434, "alpha": 89.98, "beta": 90.27, "gamma": 118.15}, "sites": [["Se", "1a", 0, 0, 0], ["Se", "1a", 0.0042, 0.0058, 0.5108], ["Se", "1a", 0.7728, 0.2282, 0.1783], ["S", "1a", 0.5772, 0.8123, 0.8314], ["S", "1a", 0.5829, 0.811, 0.3437], ["S", "1a", 0.7697, 0.1977, 0.6795]], "relaxed_in": "r²SCAN+rVV10", "starting_structure": "a guess, made by putting other elements into another crystal's structure, and relaxing or resizing it with learned potentials"}, "ground_state": {"method": "r²SCAN+rVV10", "program": "dft", "energy_above_hull_meV_per_atom": 42, "magnetic_order": "none"}, "notes_on_the_results": {"notes": ["For the interpolation, each force constant, apart from the dipoles' part, which is summed by Ewald's method, is shared among its pair's periodic images, with weights that fall as the seventh power of their distance, and the shares are then adjusted to meet Born and Huang's conditions of rotational invariance and zero stress. That leaves the modes at the superlattice's own wavevectors as they were calculated.", "The optical frequencies at Γ are without the shift of the longitudinal modes, which takes none above the highest.", "The zone's boundary is listed only where a wave doubles the cell. The softest mode there has 58% of its kinetic energy on Se and 42% on S. S moves furthest.", "The displacements are rough, since they rest on long waves that slide layers, chains or molecules past one another.", "The dispersion's lines are in the reciprocal axes of the conventional cell, and run from Γ up to the wave that doubles the primitive cell. A point with * is interpolated, which is least sure for the lowest branches, and can make a real mode imaginary, or an imaginary one real. At ζ = 0 the longitudinal modes have their shift for that direction. On a superlattice under 10 Å across, a low mode with * can be off by half or more, as one was in our test of HfVGe."]}, "run_times": {"this_property": ["r²SCAN+rVV10 single point, 37 runs (6 atoms, 192 k-points): 19 to 40 s each on 4 vCPUs, summing to 15 min.", "r²SCAN+rVV10 single point, 126 runs (12 atoms, 96 k-points): 8 to 24 s each on 16 vCPUs, summing to 25 min.", "r²SCAN DFPT permittivity and Born charges with their ground state (6 atoms, 120 k-points, further k-points of its own for the field's response): 23 s on 16 vCPUs (AMD EPYC).", "phonopy, phonon spectrum and thermal properties from given force constants (6 atoms): 2 s on 4 vCPUs (Intel Xeon).", "phonopy, phonon spectrum and thermal properties from given force constants (6 atoms): 14 s on 1 vCPU (Intel Xeon).", "phonopy, phonon density of states from given force constants (6 atoms): 5 s on 1 vCPU (Intel Xeon).", "phonopy, phonon dispersion from given force constants (6 atoms): 1 s on 1 vCPU (Intel Xeon).", "Together these used 7.9 vCPU-hours."]}}